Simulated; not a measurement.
{"formula": "Zr2O(AsO4)2", "space_group": "C2/m", "property": "infrared spectrum", "method": {"name": "r²SCAN, from the harmonic vibrations at Γ and the Born charges", "program": "dft", "known_error": "In our tests of r²SCAN on 200 measured infrared and Raman lines of 41 crystals, half of the frequencies were within 1.6% and nine in ten within 7%, soft ones worst, but no intensity was compared with a measurement."}, "notes": ["By symmetry, the optical modes are 24Ag + 15Bg, seen in Raman spectra alone; and 14Au + 22Bu, seen in infrared spectra alone.", "Only a few kinds of bond are examined in naming a mode's motion, so it may also stretch others.", "The lines are at their harmonic, transverse frequencies. Stability away from Γ wasn't calculated. Intensities are areas, averaged over directions and for a mole of the formula as it's written. A relative one has the largest as 100, and is null where symmetry forbids the line. Brackets give the direction of the field that is absorbed. Only the main shares of the kinetic energy are given.", "The remaining notes are on the crystal's structure and ground state.", "The gap in r²SCAN is typically 20 to 30% too narrow, by our tests."], "caution": "Some of these results are doubtful; see the notes after them.", "values": {"infrared_active_lines": 36, "strongest_line_cm-1": 821, "its_intensity_km_per_mol": 1667, "total_intensity_km_per_mol": 13250, "highest_polar_longitudinal_frequency_cm-1": 1018, "lines": [{"frequency_cm-1": 47, "symmetry": "Bg", "relative_intensity": null, "raman_active": true, "kinetic_energy": "O 60%, Zr 27%"}, {"frequency_cm-1": 53, "symmetry": "Au (∥ b)", "relative_intensity": 0, "raman_active": false, "kinetic_energy": "O 72%, Zr 26%", "motion": "turns AsO₄ groups"}, {"frequency_cm-1": 68, "symmetry": "Bg", "relative_intensity": null, "raman_active": true, "kinetic_energy": "O 87%", "motion": "turns AsO₄ groups"}, {"frequency_cm-1": 92, "symmetry": "Bg", "relative_intensity": null, "raman_active": true, "kinetic_energy": "Zr 41%, As 37%, O 22%"}, {"frequency_cm-1": 98, "symmetry": "Ag", "relative_intensity": null, "raman_active": true, "kinetic_energy": "As 47%, O 37%, Zr 16%", "motion": "shifts AsO₄ groups"}, {"frequency_cm-1": 100, "symmetry": "Bu (⊥ b)", "relative_intensity": 0, "raman_active": false, "kinetic_energy": "As 42%, O 38%, Zr 20%", "motion": "shifts AsO₄ groups"}, {"frequency_cm-1": 103, "symmetry": "Au (∥ b)", "relative_intensity": 0, "raman_active": false, "kinetic_energy": "O 39%, As 38%, Zr 24%"}, {"frequency_cm-1": 111, "symmetry": "Bg", "relative_intensity": null, "raman_active": true, "kinetic_energy": "O 75%, Zr 23%", "motion": "turns AsO₄ groups"}, {"frequency_cm-1": 131, "symmetry": "Ag", "relative_intensity": null, "raman_active": true, "kinetic_energy": "As 42%, O 30%, Zr 28%", "motion": "shifts AsO₄ groups"}, {"frequency_cm-1": 132, "symmetry": "Bg", "relative_intensity": null, "raman_active": true, "kinetic_energy": "O 63%, As 21%, Zr 15%", "motion": "turns AsO₄ groups"}, {"frequency_cm-1": 142, "symmetry": "Ag", "relative_intensity": null, "raman_active": true, "kinetic_energy": "O 52%, As 24%, Zr 24%"}, {"frequency_cm-1": 156, "symmetry": "Bu (⊥ b)", "relative_intensity": 0, "raman_active": false, "kinetic_energy": "Zr 43%, O 40%, As 16%"}, {"frequency_cm-1": 161, "symmetry": "Ag", "relative_intensity": null, "raman_active": true, "kinetic_energy": "Zr 47%, As 33%, O 20%"}, {"frequency_cm-1": 168, "symmetry": "Bu (⊥ b)", "relative_intensity": 17, "raman_active": false, "kinetic_energy": "O 36%, Zr 32%, As 31%", "motion": "shifts AsO₄ groups"}, {"frequency_cm-1": 175, "symmetry": "Ag", "relative_intensity": null, "raman_active": true, "kinetic_energy": "Zr 41%, O 36%, As 23%"}, {"frequency_cm-1": 177, "symmetry": "Bu (⊥ b)", "relative_intensity": 10, "raman_active": false, "kinetic_energy": "Zr 38%, O 33%, As 29%"}, {"frequency_cm-1": 192, "symmetry": "Bg", "relative_intensity": null, "raman_active": true, "kinetic_energy": "O 86%", "motion": "turns AsO₄ groups"}, {"frequency_cm-1": 201, "symmetry": "Ag", "relative_intensity": null, "raman_active": true, "kinetic_energy": "O 40%, Zr 34%, As 26%"}, {"frequency_cm-1": 201, "symmetry": "Au (∥ b)", "relative_intensity": 1, "raman_active": false, "kinetic_energy": "O 89%", "motion": "turns AsO₄ groups"}, {"frequency_cm-1": 210, "symmetry": "Au (∥ b)", "relative_intensity": 0, "raman_active": false, "kinetic_energy": "O 94%", "motion": "turns AsO₄ groups"}, {"frequency_cm-1": 218, "symmetry": "Ag", "relative_intensity": null, "raman_active": true, "kinetic_energy": "O 49%, Zr 30%, As 21%"}, {"frequency_cm-1": 231, "symmetry": "Bu (⊥ b)", "relative_intensity": 4, "raman_active": false, "kinetic_energy": "O 82%", "motion": "turns AsO₄ groups"}, {"frequency_cm-1": 232, "symmetry": "Au (∥ b)", "relative_intensity": 4, "raman_active": false, "kinetic_energy": "O 79%, Zr 15%", "motion": "turns AsO₄ groups"}, {"frequency_cm-1": 240, "symmetry": "Ag", "relative_intensity": null, "raman_active": true, "kinetic_energy": "O 79%, Zr 16%", "motion": "turns AsO₄ groups"}, {"frequency_cm-1": 247, "symmetry": "Au (∥ b)", "relative_intensity": 0, "raman_active": false, "kinetic_energy": "O 98%", "motion": "bends AsO₄ groups"}, {"frequency_cm-1": 247, "symmetry": "Bg", "relative_intensity": null, "raman_active": true, "kinetic_energy": "O 96%"}, {"frequency_cm-1": 252, "symmetry": "Bu (⊥ b)", "relative_intensity": 10, "raman_active": false, "kinetic_energy": "O 44%, Zr 40%, As 16%"}, {"frequency_cm-1": 262, "symmetry": "Au (∥ b)", "relative_intensity": 2, "raman_active": false, "kinetic_energy": "O 94%", "motion": "bends AsO₄ groups"}, {"frequency_cm-1": 264, "symmetry": "Bu (⊥ b)", "relative_intensity": 6, "raman_active": false, "kinetic_energy": "O 57%, As 24%, Zr 19%"}, {"frequency_cm-1": 276, "symmetry": "Ag", "relative_intensity": null, "raman_active": true, "kinetic_energy": "Zr 45%, O 39%, As 16%"}, {"frequency_cm-1": 278, "symmetry": "Au (∥ b)", "relative_intensity": 75, "raman_active": false, "kinetic_energy": "O 83%", "motion": "bends AsO₄ groups"}, {"frequency_cm-1": 280, "symmetry": "Bg", "relative_intensity": null, "raman_active": true, "kinetic_energy": "O 93%"}, {"frequency_cm-1": 282, "symmetry": "Bu (⊥ b)", "relative_intensity": 6, "raman_active": false, "kinetic_energy": "Zr 72%, O 24%"}, {"frequency_cm-1": 301, "symmetry": "Ag", "relative_intensity": null, "raman_active": true, "kinetic_energy": "Zr 77%, O 20%"}, {"frequency_cm-1": 311, "symmetry": "Au (∥ b)", "relative_intensity": 21, "raman_active": false, "kinetic_energy": "O 91%"}, {"frequency_cm-1": 313, "symmetry": "Bg", "relative_intensity": null, "raman_active": true, "kinetic_energy": "O 85%", "motion": "bends AsO₄ groups"}, {"frequency_cm-1": 324, "symmetry": "Bg", "relative_intensity": null, "raman_active": true, "kinetic_energy": "O 83%"}, {"frequency_cm-1": 331, "symmetry": "Au (∥ b)", "relative_intensity": 1, "raman_active": false, "kinetic_energy": "O 83%"}, {"frequency_cm-1": 335, "symmetry": "Bg", "relative_intensity": null, "raman_active": true, "kinetic_energy": "O 84%"}, {"frequency_cm-1": 336, "symmetry": "Bu (⊥ b)", "relative_intensity": 73, "raman_active": false, "kinetic_energy": "O 80%", "motion": "bends AsO₄ groups"}, {"frequency_cm-1": 364, "symmetry": "Ag", "relative_intensity": null, "raman_active": true, "kinetic_energy": "O 79%", "motion": "bends AsO₄ groups"}, {"frequency_cm-1": 367, "symmetry": "Bu (⊥ b)", "relative_intensity": 14, "raman_active": false, "kinetic_energy": "O 81%", "motion": "bends AsO₄ groups"}, {"frequency_cm-1": 386, "symmetry": "Au (∥ b)", "relative_intensity": 12, "raman_active": false, "kinetic_energy": "O 36%, As 35%, Zr 30%"}, {"frequency_cm-1": 394, "symmetry": "Ag", "relative_intensity": null, "raman_active": true, "kinetic_energy": "O 85%", "motion": "bends AsO₄ groups"}, {"frequency_cm-1": 399, "symmetry": "Bg", "relative_intensity": null, "raman_active": true, "kinetic_energy": "O 52%, As 30%, Zr 18%", "motion": "bends AsO₄ groups"}, {"frequency_cm-1": 399, "symmetry": "Bu (⊥ b)", "relative_intensity": 17, "raman_active": false, "kinetic_energy": "O 85%", "motion": "bends AsO₄ groups"}, {"frequency_cm-1": 409, "symmetry": "Au (∥ b)", "relative_intensity": 3, "raman_active": false, "kinetic_energy": "O 50%, As 28%, Zr 23%", "motion": "bends AsO₄ groups"}, {"frequency_cm-1": 412, "symmetry": "Bg", "relative_intensity": null, "raman_active": true, "kinetic_energy": "O 49%, As 30%, Zr 21%", "motion": "bends AsO₄ groups"}, {"frequency_cm-1": 417, "symmetry": "Ag", "relative_intensity": null, "raman_active": true, "kinetic_energy": "O 79%, As 19%", "motion": "bends AsO₄ groups"}, {"frequency_cm-1": 428, "symmetry": "Bu (⊥ b)", "relative_intensity": 14, "raman_active": false, "kinetic_energy": "O 68%, As 29%", "motion": "bends AsO₄ groups"}, {"frequency_cm-1": 445, "symmetry": "Ag", "relative_intensity": null, "raman_active": true, "kinetic_energy": "O 80%, As 16%", "motion": "bends AsO₄ groups"}, {"frequency_cm-1": 465, "symmetry": "Bu (⊥ b)", "relative_intensity": 10, "raman_active": false, "kinetic_energy": "O 86%", "motion": "bends AsO₄ groups"}, {"frequency_cm-1": 477, "symmetry": "Bu (⊥ b)", "relative_intensity": 6, "raman_active": false, "kinetic_energy": "O 75%", "motion": "bends AsO₄ groups"}, {"frequency_cm-1": 478, "symmetry": "Ag", "relative_intensity": null, "raman_active": true, "kinetic_energy": "O 86%", "motion": "stretches Zr–O"}, {"frequency_cm-1": 482, "symmetry": "Ag", "relative_intensity": null, "raman_active": true, "kinetic_energy": "O 74%, As 20%", "motion": "bends AsO₄ groups"}, {"frequency_cm-1": 495, "symmetry": "Bu (⊥ b)", "relative_intensity": 58, "raman_active": false, "kinetic_energy": "O 73%, As 24%", "motion": "bends AsO₄ groups"}, {"frequency_cm-1": 503, "symmetry": "Ag", "relative_intensity": null, "raman_active": true, "kinetic_energy": "O 72%, As 23%", "motion": "bends AsO₄ groups"}, {"frequency_cm-1": 589, "symmetry": "Bu (⊥ b)", "relative_intensity": 61, "raman_active": false, "kinetic_energy": "O 91%", "motion": "stretches Zr–O"}, {"frequency_cm-1": 659, "symmetry": "Ag", "relative_intensity": null, "raman_active": true, "kinetic_energy": "O 97%", "motion": "stretches Zr–O"}, {"frequency_cm-1": 773, "symmetry": "Bu (⊥ b)", "relative_intensity": 40, "raman_active": false, "kinetic_energy": "O 86%", "motion": "stretches As–O antisymmetrically"}, {"frequency_cm-1": 802, "symmetry": "Ag", "relative_intensity": null, "raman_active": true, "kinetic_energy": "O 88%", "motion": "stretches As–O antisymmetrically"}, {"frequency_cm-1": 817, "symmetry": "Ag", "relative_intensity": null, "raman_active": true, "kinetic_energy": "O 84%, As 16%", "motion": "stretches As–O antisymmetrically"}, {"frequency_cm-1": 820, "symmetry": "Bg", "relative_intensity": null, "raman_active": true, "kinetic_energy": "O 82%, As 18%", "motion": "stretches As–O antisymmetrically"}, {"frequency_cm-1": 821, "symmetry": "Au (∥ b)", "relative_intensity": 100, "raman_active": false, "kinetic_energy": "O 82%, As 18%", "motion": "stretches As–O antisymmetrically"}, {"frequency_cm-1": 830, "symmetry": "Bu (⊥ b)", "relative_intensity": 44, "raman_active": false, "kinetic_energy": "O 85%", "motion": "stretches As–O antisymmetrically"}, {"frequency_cm-1": 848, "symmetry": "Ag", "relative_intensity": null, "raman_active": true, "kinetic_energy": "O 86%", "motion": "stretches As–O antisymmetrically"}, {"frequency_cm-1": 881, "symmetry": "Bg", "relative_intensity": null, "raman_active": true, "kinetic_energy": "O 81%, As 19%", "motion": "stretches As–O antisymmetrically"}, {"frequency_cm-1": 883, "symmetry": "Au (∥ b)", "relative_intensity": 98, "raman_active": false, "kinetic_energy": "O 81%, As 19%", "motion": "stretches As–O antisymmetrically"}, {"frequency_cm-1": 887, "symmetry": "Bu (⊥ b)", "relative_intensity": 24, "raman_active": false, "kinetic_energy": "O 91%", "motion": "stretches As–O"}, {"frequency_cm-1": 900, "symmetry": "Ag", "relative_intensity": null, "raman_active": true, "kinetic_energy": "O 93%", "motion": "stretches As–O"}, {"frequency_cm-1": 904, "symmetry": "Bu (⊥ b)", "relative_intensity": 33, "raman_active": false, "kinetic_energy": "O 93%", "motion": "stretches As–O"}, {"frequency_cm-1": 934, "symmetry": "Bu (⊥ b)", "relative_intensity": 9, "raman_active": false, "kinetic_energy": "O 96%", "motion": "stretches As–O"}, {"frequency_cm-1": 945, "symmetry": "Ag", "relative_intensity": null, "raman_active": true, "kinetic_energy": "O 99%", "motion": "stretches As–O symmetrically"}, {"frequency_cm-1": 972, "symmetry": "Bu (⊥ b)", "relative_intensity": 14, "raman_active": false, "kinetic_energy": "O 93%", "motion": "stretches As–O"}, {"frequency_cm-1": 977, "symmetry": "Ag", "relative_intensity": null, "raman_active": true, "kinetic_energy": "O 94%", "motion": "stretches As–O"}]}, "structure": {"cell": {"a": 14.041, "b": 6.864, "c": 10.437, "beta": 132.33}, "sites": [["Zr", "4i", 0.0447, 0, 0.3599], ["Zr", "4i", 0.1502, 0, 0.0946], ["As", "4i", 0.25, 0, 0.8375], ["As", "4i", 0.373, 0, 0.5437], ["O", "4i", 0.042, 0, 0.1564], ["O", "4i", 0.1115, 0, 0.6247], ["O", "4i", 0.168, 0, 0.9055], ["O", "4i", 0.2446, 0, 0.5265], ["O", "4i", 0.3221, 0, 0.3444], ["O", "8j", 0.0377, 0.3003, 0.3509], ["O", "8j", 0.1608, 0.3019, 0.0969]], "relaxed_in": "r²SCAN", "starting_structure": "a guess, made by putting other elements into another crystal's structure, and relaxing or resizing it with learned potentials"}, "ground_state": {"method": "r²SCAN", "program": "dft", "energy_above_hull_meV_per_atom": 0, "magnetic_order": "none"}, "notes_on_the_results": {"notes": ["The second strongest line, at 883 cm⁻¹, is 98% as strong as the strongest, so a small error could make them change places.", "The Born charges, as means over directions and each element's atoms, are 5.45 for Zr, 4.15 for As and −2.13 for O. A line's dipole needn't follow from the mean Born charges, since their principal values run from −4.15 to −1.03 for O.", "The remaining notes are on the crystal's structure and ground state.", "Learned potentials relaxed some other structures of this formula and put them higher, and DFT didn't calculate them, so one may still be lower."]}, "run_times": {"this_property": ["r²SCAN DFPT Γ-point phonons, permittivity and Born charges with their ground state (26 atoms, 36 k-points, further k-points of its own for the field's response): 73 s on 16 vCPUs (AMD EPYC)."]}}